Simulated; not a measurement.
{"material": "Fm-3m HfO₂(110) on Cm ScAl₃N₄(010) [wurtzite (11-20)]", "family": "junctions of semiconductors and insulators", "design": {"substrate": "ScAl3N4", "film": "HfO2 Fm-3m", "fit": 1}, "method": "One abrupt interface between two stoichiometric slabs in vacuum, at 0 K, with the film strained to the substrate. Indices are on the axes of each space group's standard setting. Each crystal was relaxed beforehand in r²SCAN+rVV10 in VASP. The learned potential PET-MAD ranked its faces and endings, and with D3 chose the arrangement, and but for magnetic metals and some other magnets set the film's thinning and inner displacements and each slab's far face, which DFT holds as they are. r²SCAN+rVV10 in our DFT code (PAW, 480 eV, dipole correction) relaxed up to 6 Å on each side of the interface, and the same atoms of each slab alone, for up to three pairs of endings. The values are those of the pair with the highest work of separation less the cost of its two cuts, which is the potential's less what the bare slabs gain in DFT. Band edges are those of the unstrained bulk crystals in HSE06, plus any spin–orbit shift from r²SCAN in VASP, lined up by the atoms' potentials in each slab's middle, and followed to the interface along any field there.", "check_against_measurements": {"summary": "The valence offsets were compared with published measurements on 103 pairs, whatever face was measured, and the conduction offsets on 40, many of them derived from measured gaps. They were 0.91 and 0.93 eV off (root mean square). Half of the valence offsets were within 0.38 eV, but 19 missed by over 1 eV, and the worst by 3.9 eV. Sorted afterwards, those with a face that is said to be made neutral by a partly filled plane, or with a warning of a field, did no better than predicting no change, and those with a gap of over 6 eV were about 1.2 eV off. The work and the dipole are unchecked. About a fifth of the library was added after this comparison: most of its magnets, ordered alloys and semimetals, every crystal of over 24 atoms, and those with Pr, Nd or a noble gas.", "properties": {"valence offset": {"bar": "missed, with a mean error in a change of 0.92 eV, against a bar of 0.35 and 1.76 for predicting no change", "least_change_taken_as_resolved": "0.95 eV"}, "conduction offset": {"bar": "missed, with a mean error in a change of 0.70 eV, against a bar of 0.35 and 1.42 for predicting no change", "least_change_taken_as_resolved": "0.95 eV"}}}, "known_limit": "Our DFT code often warns that a k-mesh, which is shifted off Γ, lacks the crystal's symmetry. For 107 bulk crystals with that warning, the HSE06 gaps were within 0.1 eV of VASP's. Its effect on the slabs is untested.", "warnings": ["ScAl₃N₄ is a small ordered cell, which stands for a crystal whose mixed atoms are usually disordered. Its gap and band edges may differ from a random one's by a few tenths of an eV.", "Nothing tests how far the two crystals would react in time, or whether this interface could be grown. Other faces, endings or oxygen contents can give very different values."], "caution": "Some of these results are doubtful; see the notes after them.", "substrate": {"formula": "ScAl3N4", "space_group": "Cm", "lattice_lengths_A": [11.554, 3.202, 5.592], "face": "(010)", "cells_in_the_ending": 1, "outer_planes_before_relaxing": "ScAl₃N₄, ScAl₃N₄ at 1.6 Å", "on_the_relaxed_bare_face": "each element's outermost atom lies at a depth of 0.0 Å for Sc, 0.1 Å for N and 0.4 Å for Al", "hse06_gap_eV": 5.04, "r2scan_rvv10_gap_without_spin_orbit_coupling_eV": 4.23, "spin_orbit_coupling_included": false, "bare_ionisation_energy_eV": 6.02, "bare_electron_affinity_eV": 0.98}, "film": {"formula": "HfO2", "space_group": "Fm-3m", "lattice_lengths_A": [5.038, 5.038, 5.038], "face": "(110)", "cells_in_the_ending": 1, "outer_planes_before_relaxing": "HfO₂, HfO₂ at 1.8 Å", "on_the_relaxed_bare_face": "each element's outermost atom lies at a depth of 0.0 Å for O and 0.4 Å for Hf", "note": "The lattice lengths are the unstrained crystal's, and the bare levels the strained film's.", "hse06_gap_eV": 5.43, "r2scan_rvv10_gap_without_spin_orbit_coupling_eV": 4.29, "spin_orbit_coupling_included": true, "bare_ionisation_energy_eV": 6.68, "bare_electron_affinity_eV": 1.24}, "fit": "6 cells of HfO₂(110) on 2 of ScAl₃N₄(010), with [001] along [101], in 113.1 Å² and 390 atoms; the film is strained by +4.7% and +0.4% in the plane and −2.7% along its normal", "values": {"valence_offset_eV": -1.13, "conduction_offset_eV": -0.74, "work_of_separation_J_per_m2": 2.17, "shortest_distance_across_A": 1.78, "interface_dipole_eV": -0.48, "alignment": "staggered (type II), with the lower conduction edge in HfO₂ and the higher valence edge in ScAl₃N₄"}, "standard_errors": {}, "definitions": {"valence_offset_eV": "The film's valence edge less the substrate's.", "conduction_offset_eV": "The film's conduction edge less the substrate's.", "work_of_separation_J_per_m2": "The energy to part the interface into two relaxed slabs, with the film still strained.", "shortest_distance_across_A": "The shortest distance between an atom of the substrate and one of the film.", "interface_dipole_eV": "How far joining raises the film's levels against the substrate's, from where a common vacuum level puts them."}, "search": ["the learned potential PET-MAD, with D3's dispersion, relaxed 32 placings, and has a work of separation of 2.25 J/m² for this one", "ScAl₃N₄ ends, before relaxing and in one cell of its face, in ScAl₃N₄, ScAl₃N₄ at 1.6 Å", "HfO₂ ends, before relaxing and in one cell of its face, in HfO₂, HfO₂ at 1.8 Å", "ScAl₃N₄'s indices are on its ordered cell's axes, and its (010) is the (11-20) face of its parent wurtzite"], "other_endings": [], "bonding": "shortest distance across 1.78 Å (O–Al, the film's atom first); contacts within 1.17 times their covalent radii and 0.7 Å of both atoms' shortest: O–Al 5.3 per nm² at 1.78–1.88 Å, O–Sc 2.7 per nm² at 1.97–2.45 Å, Hf–N 5.3 per nm² at 2.17–2.45 Å", "structure": {"cell_A": [[0.0, 10.111, 0.0], [-11.184, 0.0, 0.0], [0.0, 0.0, 50.4]], "symbols": "Sc Al Al Al N N N N Sc Al Al Al N N N N Sc Al Al Al N N N N Sc Al Al Al N N N N Sc Al Al Al N N N N Sc Al Al Al N N N N Sc Al Al Al N N N N Sc Al Al Al N N N N Sc Al Al Al N N N N Sc Al Al Al N N N N Sc Al Al Al N N N N Sc Al Al Al N N N N Sc Al Al Al N N N N Sc Al Al Al N N N N Sc Al Al Al N N N N Sc Al Al Al N N N N Sc Al Al Al N N N N Sc Al Al Al N N N N Sc Al Al Al N N N N Sc Al Al Al N N N N Sc Al Al Al N N N N Sc Al Al Al N N N N Sc Al Al Al N N N N Sc Al Al Al N N N N Hf O O Hf O O Hf O O Hf O O Hf O O Hf O O Hf O O Hf O O Hf O O Hf O O Hf O O Hf O O Hf O O Hf O O Hf O O Hf O O Hf O O Hf O O Hf O O Hf O O Hf O O Hf O O Hf O O Hf O O Hf O O Hf O O Hf O O Hf O O Hf O O Hf O O Hf O O Hf O O Hf O O Hf O O Hf O O Hf O O Hf O O Hf O O Hf O O Hf O O Hf O O Hf O O Hf O O Hf O O Hf O O Hf O O Hf O O Hf O O Hf O O Hf O O Hf O O Hf O O Hf O O Hf O O Hf O O Hf O O Hf O O Hf O O Hf O O Hf O O Hf O O Hf O O Hf O O Hf O O Hf O O Hf O O", "substrate_atoms": 192, "positions_from_the_learned_potential_A": [[-2.88, 4.99, 6.58], [-1.11, 2.71, 7.16], [-2.58, 0.13, 7.03], [-1.18, 7.66, 7.07], [-0.95, 4.47, 6.86], [-2.73, 1.93, 6.95], [-1.04, 9.41, 6.66], [-2.81, 6.93, 6.94], [-5.57, 10.06, 8.26], [-3.72, 7.6, 8.4], [-5.61, 5.1, 8.35], [-3.76, 2.55, 8.4], [-3.59, 9.51, 8.39], [-5.59, 7.06, 8.41], [-3.86, 4.41, 8.28], [-5.59, 2.03, 8.45], [-2.82, 5.04, 9.93], [-0.91, 2.62, 10.04], [-2.75, 0.04, 10.0], [-0.96, 7.6, 10.03], [-0.82, 4.52, 10.0], [-2.77, 2.01, 10.01], [-1.01, 9.48, 9.93], [-2.81, 7.12, 10.02], [-5.59, 10.11, 11.59], [-3.69, 7.68, 11.59], [-5.56, 5.11, 11.59], [-3.73, 2.54, 11.59], [-3.59, 9.58, 11.59], [-5.55, 7.07, 11.59], [-3.83, 4.41, 11.59], [-5.59, 2.08, 11.59], [-2.79, 5.05, 13.19], [-0.89, 2.63, 13.19], [-2.76, 0.05, 13.19], [-0.93, 7.6, 13.19], [-0.8, 4.53, 13.19], [-2.76, 2.01, 13.19], [-1.04, 9.47, 13.19], [-2.79, 7.13, 13.19], [-5.59, 10.11, 14.79], [-3.69, 7.68, 14.79], [-5.56, 5.11, 14.79], [-3.73, 2.54, 14.79], [-3.59, 9.58, 14.79], [-5.55, 7.07, 14.79], [-3.83, 4.41, 14.79], [-5.59, 2.08, 14.79], [-2.79, 5.05, 16.39], [-0.89, 2.63, 16.39], [-2.76, 0.05, 16.39], [-0.93, 7.6, 16.39], [-0.8, 4.53, 16.39], [-2.76, 2.01, 16.39], [-1.04, 9.47, 16.39], [-2.79, 7.13, 16.39], [-5.59, 10.11, 17.99], [-3.69, 7.68, 17.99], [-5.56, 5.11, 17.99], [-3.73, 2.54, 17.99], [-3.59, 9.58, 17.99], [-5.55, 7.07, 17.99], [-3.83, 4.41, 17.99], [-5.59, 2.08, 17.99], [-2.81, 5.04, 19.62], [-0.91, 2.62, 19.56], [-2.77, 0.04, 19.59], [-0.94, 7.6, 19.56], [-0.81, 4.53, 19.58], [-2.77, 2.0, 19.57], [-1.04, 9.47, 19.59], [-2.8, 7.12, 19.55], [-5.67, 10.07, 21.34], [-3.72, 7.66, 21.11], [-5.57, 5.1, 21.26], [-3.78, 2.51, 21.14], [-3.68, 9.56, 21.16], [-5.58, 7.07, 21.2], [-3.85, 4.38, 21.23], [-5.63, 2.04, 21.19], [-2.77, 5.0, 22.85], [-0.94, 2.6, 22.69], [-2.76, 10.06, 22.75], [-0.97, 7.58, 22.69], [-0.84, 4.5, 22.72], [-2.85, 1.92, 22.71], [-1.05, 9.44, 22.67], [-2.83, 7.05, 22.64], [-5.15, 0.16, 24.69], [-3.84, 7.57, 24.14], [-5.23, 5.16, 24.55], [-3.93, 2.55, 24.15], [-3.33, 9.32, 24.42], [-5.66, 7.04, 24.38], [-3.52, 4.26, 24.58], [-5.78, 2.18, 24.41], [-8.47, 4.99, 6.58], [-6.7, 2.71, 7.16], [-8.17, 0.13, 7.03], [-6.78, 7.66, 7.07], [-6.54, 4.47, 6.86], [-8.33, 1.93, 6.95], [-6.63, 9.41, 6.66], [-8.4, 6.93, 6.94], [-11.16, 10.06, 8.26], [-9.32, 7.6, 8.4], [-0.02, 5.1, 8.35], [-9.35, 2.55, 8.4], [-9.18, 9.51, 8.39], [-11.18, 7.06, 8.41], [-9.46, 4.41, 8.28], [-11.18, 2.03, 8.45], [-8.41, 5.04, 9.93], [-6.5, 2.62, 10.04], [-8.34, 0.04, 10.0], [-6.55, 7.6, 10.03], [-6.41, 4.52, 10.0], [-8.36, 2.01, 10.01], [-6.6, 9.48, 9.93], [-8.4, 7.12, 10.02], [-11.18, 10.11, 11.59], [-9.28, 7.68, 11.59], [-11.15, 5.11, 11.59], [-9.32, 2.54, 11.59], [-9.19, 9.58, 11.59], [-11.14, 7.07, 11.59], [-9.43, 4.41, 11.59], [-11.18, 2.08, 11.59], [-8.39, 5.05, 13.19], [-6.48, 2.63, 13.19], [-8.35, 0.05, 13.19], [-6.53, 7.6, 13.19], [-6.39, 4.53, 13.19], [-8.35, 2.01, 13.19], [-6.63, 9.47, 13.19], [-8.39, 7.13, 13.19], [-11.18, 10.11, 14.79], [-9.28, 7.68, 14.79], [-11.15, 5.11, 14.79], [-9.32, 2.54, 14.79], [-9.19, 9.58, 14.79], [-11.14, 7.07, 14.79], [-9.43, 4.41, 14.79], [-11.18, 2.08, 14.79], [-8.39, 5.05, 16.39], [-6.48, 2.63, 16.39], [-8.35, 0.05, 16.39], [-6.53, 7.6, 16.39], [-6.39, 4.53, 16.39], [-8.35, 2.01, 16.39], [-6.63, 9.47, 16.39], [-8.39, 7.13, 16.39], [-11.18, 10.11, 17.99], [-9.28, 7.68, 17.99], [-11.15, 5.11, 17.99], [-9.32, 2.54, 17.99], [-9.19, 9.58, 17.99], [-11.14, 7.07, 17.99], [-9.43, 4.41, 17.99], [-11.18, 2.08, 17.99], [-8.38, 5.04, 19.62], [-6.49, 2.61, 19.59], [-8.32, 0.04, 19.6], [-6.52, 7.6, 19.58], [-6.39, 4.53, 19.62], [-8.35, 2.01, 19.56], [-6.59, 9.48, 19.63], [-8.37, 7.12, 19.54], [-11.12, 10.1, 21.17], [-9.27, 7.66, 21.1], [-11.12, 5.1, 21.17], [-9.33, 2.54, 21.14], [-9.11, 9.56, 21.2], [-11.13, 7.05, 21.1], [-9.38, 4.41, 21.28], [-0.0, 2.07, 21.1], [-8.39, 5.01, 23.0], [-6.54, 2.62, 22.77], [-8.37, 10.1, 22.92], [-6.55, 7.59, 22.81], [-6.33, 4.54, 22.95], [-8.34, 1.96, 22.68], [-6.57, 9.48, 23.17], [-8.35, 7.07, 22.64], [-0.22, 0.1, 24.35], [-9.44, 7.62, 24.0], [-0.05, 5.18, 24.32], [-9.44, 2.45, 24.1], [-9.52, 9.46, 24.28], [-11.16, 7.01, 24.15], [-9.59, 4.3, 24.5], [-0.02, 2.05, 24.15], [-10.16, 8.26, 43.58], [-8.29, 9.46, 43.82], [-8.29, 2.01, 43.82], [-8.29, 0.67, 42.22], [-10.16, 1.9, 42.06], [-6.43, 9.54, 42.06], [-6.43, 8.26, 40.25], [-8.29, 9.5, 40.33], [-8.29, 1.97, 40.33], [-8.3, 0.67, 38.59], [-6.43, 1.91, 38.59], [-10.16, 9.54, 38.59], [-6.43, 8.26, 36.86], [-8.29, 9.5, 36.86], [-8.3, 1.96, 36.86], [-8.3, 0.67, 35.12], [-6.43, 1.91, 35.12], [-6.43, 9.54, 35.12], [-6.43, 8.26, 33.39], [-8.29, 9.5, 33.39], [-8.3, 1.96, 33.39], [-8.3, 0.67, 31.66], [-6.43, 1.91, 31.66], [-6.43, 9.54, 31.66], [-6.46, 8.26, 29.95], [-8.46, 9.45, 29.93], [-8.1, 1.91, 29.97], [-8.32, 0.66, 28.29], [-6.34, 2.1, 27.78], [-6.44, 9.96, 28.79], [-6.78, 8.02, 26.07], [-8.12, 9.45, 26.75], [-8.62, 2.12, 25.7], [-10.16, 3.2, 43.58], [-8.29, 4.4, 43.82], [-8.29, 7.06, 43.82], [-8.29, 5.73, 42.22], [-10.16, 6.96, 42.06], [-6.43, 4.49, 42.06], [-6.43, 3.2, 40.25], [-8.29, 4.45, 40.33], [-8.29, 7.02, 40.33], [-8.29, 5.73, 38.59], [-6.43, 6.97, 38.59], [-10.16, 4.49, 38.59], [-6.43, 3.2, 36.86], [-8.3, 4.44, 36.86], [-8.29, 7.02, 36.86], [-8.29, 5.73, 35.12], [-6.43, 6.97, 35.12], [-6.43, 4.49, 35.12], [-6.43, 3.2, 33.39], [-8.3, 4.44, 33.39], [-8.29, 7.02, 33.39], [-8.29, 5.73, 31.66], [-6.43, 6.97, 31.66], [-6.43, 4.49, 31.66], [-6.45, 3.18, 29.95], [-8.47, 4.4, 29.92], [-8.13, 6.97, 30.0], [-8.31, 5.7, 28.31], [-6.45, 7.13, 27.79], [-6.42, 4.83, 28.73], [-6.81, 3.06, 26.12], [-8.2, 4.4, 26.8], [-8.61, 7.21, 25.6], [-2.7, 8.26, 43.58], [-0.84, 9.46, 43.82], [-0.84, 2.01, 43.82], [-0.84, 0.67, 42.22], [-2.7, 1.9, 42.06], [-10.16, 9.54, 42.06], [-10.16, 8.26, 40.25], [-0.84, 9.5, 40.33], [-0.84, 1.97, 40.33], [-0.84, 0.67, 38.59], [-10.16, 1.91, 38.59], [-2.7, 9.54, 38.59], [-10.16, 8.26, 36.86], [-0.84, 9.5, 36.86], [-0.84, 1.96, 36.86], [-0.84, 0.67, 35.12], [-10.16, 1.91, 35.12], [-10.16, 9.54, 35.12], [-10.16, 8.26, 33.39], [-0.84, 9.5, 33.39], [-0.84, 1.96, 33.39], [-0.84, 0.67, 31.66], [-10.16, 1.91, 31.66], [-10.16, 9.54, 31.66], [-10.21, 8.28, 29.92], [-0.94, 9.36, 29.86], [-0.76, 1.81, 29.84], [-1.03, 0.71, 28.09], [-9.63, 2.32, 28.16], [-10.27, 9.86, 28.2], [-10.03, 8.54, 26.54], [-0.69, 9.7, 26.25], [-0.67, 2.32, 26.93], [-2.7, 3.2, 43.58], [-0.84, 4.4, 43.82], [-0.84, 7.06, 43.82], [-0.84, 5.73, 42.22], [-2.7, 6.96, 42.06], [-10.16, 4.49, 42.06], [-10.16, 3.2, 40.25], [-0.84, 4.45, 40.33], [-0.84, 7.02, 40.33], [-0.84, 5.73, 38.59], [-10.16, 6.97, 38.59], [-2.7, 4.49, 38.59], [-10.16, 3.2, 36.86], [-0.84, 4.44, 36.86], [-0.84, 7.02, 36.86], [-0.84, 5.73, 35.12], [-10.16, 6.97, 35.12], [-10.16, 4.49, 35.12], [-10.16, 3.2, 33.39], [-0.84, 4.44, 33.39], [-0.84, 7.02, 33.39], [-0.84, 5.73, 31.66], [-10.16, 6.97, 31.66], [-10.16, 4.49, 31.66], [-10.25, 3.23, 29.9], [-0.97, 4.31, 29.83], [-0.75, 6.85, 29.81], [-1.07, 5.75, 28.06], [-9.57, 7.38, 28.13], [-10.35, 4.83, 28.15], [-10.11, 3.52, 26.5], [-0.74, 4.67, 25.99], [-0.62, 7.34, 26.94], [-6.43, 8.26, 43.58], [-4.57, 9.46, 43.82], [-4.57, 2.01, 43.82], [-4.57, 0.67, 42.22], [-6.43, 1.9, 42.06], [-2.7, 9.54, 42.06], [-2.71, 8.26, 40.25], [-4.57, 9.5, 40.33], [-4.57, 1.97, 40.33], [-4.57, 0.67, 38.59], [-2.7, 1.91, 38.59], [-6.43, 9.54, 38.59], [-2.7, 8.26, 36.86], [-4.57, 9.5, 36.86], [-4.57, 1.96, 36.86], [-4.57, 0.67, 35.12], [-2.7, 1.91, 35.12], [-2.7, 9.54, 35.12], [-2.7, 8.26, 33.39], [-4.57, 9.5, 33.39], [-4.57, 1.96, 33.39], [-4.57, 0.67, 31.66], [-2.7, 1.91, 31.66], [-2.7, 9.54, 31.66], [-2.71, 8.23, 29.94], [-4.36, 9.48, 29.87], [-4.71, 1.92, 29.89], [-4.65, 0.61, 28.17], [-2.86, 2.04, 28.19], [-2.77, 9.66, 27.9], [-2.34, 8.33, 26.4], [-5.36, 9.53, 26.49], [-3.5, 1.73, 25.69], [-6.43, 3.2, 43.58], [-4.57, 4.4, 43.82], [-4.57, 7.06, 43.82], [-4.56, 5.73, 42.22], [-6.43, 6.96, 42.06], [-2.7, 4.49, 42.06], [-2.71, 3.2, 40.25], [-4.57, 4.45, 40.33], [-4.57, 7.02, 40.33], [-4.57, 5.73, 38.59], [-2.7, 6.97, 38.59], [-6.43, 4.49, 38.59], [-2.7, 3.2, 36.86], [-4.57, 4.44, 36.86], [-4.57, 7.02, 36.86], [-4.57, 5.73, 35.12], [-2.7, 6.97, 35.12], [-2.7, 4.49, 35.12], [-2.7, 3.2, 33.39], [-4.57, 4.44, 33.39], [-4.57, 7.02, 33.39], [-4.57, 5.73, 31.66], [-2.7, 6.97, 31.66], [-2.7, 4.49, 31.66], [-2.74, 3.16, 29.95], [-4.33, 4.45, 29.83], [-4.75, 6.96, 29.85], [-4.69, 5.69, 28.13], [-2.86, 7.09, 28.2], [-2.83, 4.62, 27.77], [-2.39, 3.27, 26.34], [-5.57, 4.74, 26.26], [-3.33, 6.83, 25.67]], "relaxed_positions_A": [[-2.88, 4.99, 6.58], [-1.11, 2.71, 7.16], [-2.58, 0.13, 7.03], [-1.18, 7.66, 7.07], [-0.95, 4.47, 6.86], [-2.73, 1.93, 6.95], [-1.04, 9.41, 6.66], [-2.81, 6.93, 6.94], [-5.57, 10.06, 8.26], [-3.72, 7.6, 8.4], [-5.61, 5.1, 8.35], [-3.76, 2.55, 8.4], [-3.59, 9.51, 8.39], [-5.59, 7.06, 8.41], [-3.86, 4.41, 8.28], [-5.59, 2.03, 8.45], [-2.82, 5.04, 9.93], [-0.91, 2.62, 10.04], [-2.75, 0.04, 10.0], [-0.96, 7.6, 10.03], [-0.82, 4.52, 10.0], [-2.77, 2.01, 10.01], [-1.01, 9.48, 9.93], [-2.81, 7.12, 10.02], [-5.59, 10.11, 11.59], [-3.69, 7.68, 11.59], [-5.56, 5.11, 11.59], [-3.73, 2.54, 11.59], [-3.59, 9.58, 11.59], [-5.55, 7.07, 11.59], [-3.83, 4.41, 11.59], [-5.59, 2.08, 11.59], [-2.79, 5.05, 13.19], [-0.89, 2.63, 13.19], [-2.76, 0.05, 13.19], [-0.93, 7.6, 13.19], [-0.8, 4.53, 13.19], [-2.76, 2.01, 13.19], [-1.04, 9.47, 13.19], [-2.79, 7.13, 13.19], [-5.59, 10.11, 14.79], [-3.69, 7.68, 14.79], [-5.56, 5.11, 14.79], [-3.73, 2.54, 14.79], [-3.59, 9.58, 14.79], [-5.55, 7.07, 14.79], [-3.83, 4.41, 14.79], [-5.59, 2.08, 14.79], [-2.79, 5.05, 16.39], [-0.89, 2.63, 16.39], [-2.76, 0.05, 16.39], [-0.93, 7.6, 16.39], [-0.8, 4.53, 16.39], [-2.76, 2.01, 16.39], [-1.04, 9.47, 16.39], [-2.79, 7.13, 16.39], [-5.59, 10.11, 17.99], [-3.69, 7.68, 17.99], [-5.56, 5.11, 17.99], [-3.73, 2.54, 17.99], [-3.59, 9.58, 17.99], [-5.55, 7.07, 17.99], [-3.83, 4.41, 17.99], [-5.59, 2.08, 17.99], [-2.81, 5.03, 19.62], [-0.9, 2.62, 19.56], [-2.78, 0.04, 19.6], [-0.94, 7.6, 19.56], [-0.81, 4.52, 19.58], [-2.77, 2.01, 19.58], [-1.04, 9.48, 19.59], [-2.8, 7.11, 19.56], [-5.68, 10.06, 21.35], [-3.72, 7.66, 21.12], [-5.57, 5.11, 21.26], [-3.78, 2.51, 21.15], [-3.68, 9.56, 21.17], [-5.58, 7.08, 21.21], [-3.85, 4.38, 21.25], [-5.63, 2.03, 21.21], [-2.77, 5.0, 22.86], [-0.94, 2.6, 22.7], [-2.76, 10.07, 22.75], [-0.97, 7.59, 22.7], [-0.83, 4.5, 22.72], [-2.86, 1.92, 22.73], [-1.06, 9.45, 22.67], [-2.83, 7.05, 22.66], [-5.11, 0.17, 24.7], [-3.83, 7.56, 24.16], [-5.24, 5.15, 24.55], [-3.94, 2.56, 24.15], [-3.3, 9.31, 24.44], [-5.65, 7.03, 24.39], [-3.51, 4.26, 24.61], [-5.77, 2.19, 24.42], [-8.47, 4.99, 6.58], [-6.7, 2.71, 7.16], [-8.17, 0.13, 7.03], [-6.78, 7.66, 7.07], [-6.54, 4.47, 6.86], [-8.33, 1.93, 6.95], [-6.63, 9.41, 6.66], [-8.4, 6.93, 6.94], [-11.16, 10.06, 8.26], [-9.32, 7.6, 8.4], [-0.02, 5.1, 8.35], [-9.35, 2.55, 8.4], [-9.18, 9.51, 8.39], [-11.18, 7.06, 8.41], [-9.46, 4.41, 8.28], [-11.18, 2.03, 8.45], [-8.41, 5.04, 9.93], [-6.5, 2.62, 10.04], [-8.34, 0.04, 10.0], [-6.55, 7.6, 10.03], [-6.41, 4.52, 10.0], [-8.36, 2.01, 10.01], [-6.6, 9.48, 9.93], [-8.4, 7.12, 10.02], [-11.18, 10.11, 11.59], [-9.28, 7.68, 11.59], [-11.15, 5.11, 11.59], [-9.32, 2.54, 11.59], [-9.19, 9.58, 11.59], [-11.14, 7.07, 11.59], [-9.43, 4.41, 11.59], [-11.18, 2.08, 11.59], [-8.39, 5.05, 13.19], [-6.48, 2.63, 13.19], [-8.35, 0.05, 13.19], [-6.53, 7.6, 13.19], [-6.39, 4.53, 13.19], [-8.35, 2.01, 13.19], [-6.63, 9.47, 13.19], [-8.39, 7.13, 13.19], [-11.18, 10.11, 14.79], [-9.28, 7.68, 14.79], [-11.15, 5.11, 14.79], [-9.32, 2.54, 14.79], [-9.19, 9.58, 14.79], [-11.14, 7.07, 14.79], [-9.43, 4.41, 14.79], [-11.18, 2.08, 14.79], [-8.39, 5.05, 16.39], [-6.48, 2.63, 16.39], [-8.35, 0.05, 16.39], [-6.53, 7.6, 16.39], [-6.39, 4.53, 16.39], [-8.35, 2.01, 16.39], [-6.63, 9.47, 16.39], [-8.39, 7.13, 16.39], [-11.18, 10.11, 17.99], [-9.28, 7.68, 17.99], [-11.15, 5.11, 17.99], [-9.32, 2.54, 17.99], [-9.19, 9.58, 17.99], [-11.14, 7.07, 17.99], [-9.43, 4.41, 17.99], [-11.18, 2.08, 17.99], [-8.39, 5.04, 19.62], [-6.49, 2.61, 19.59], [-8.33, 0.05, 19.6], [-6.52, 7.6, 19.58], [-6.39, 4.52, 19.63], [-8.35, 2.01, 19.57], [-6.59, 9.48, 19.64], [-8.36, 7.11, 19.54], [-11.11, 10.09, 21.17], [-9.26, 7.66, 21.1], [-11.13, 5.11, 21.17], [-9.34, 2.54, 21.14], [-9.09, 9.56, 21.22], [-11.13, 7.06, 21.11], [-9.38, 4.42, 21.28], [-0.0, 2.06, 21.12], [-8.39, 5.01, 22.99], [-6.54, 2.62, 22.77], [-8.37, 10.11, 22.95], [-6.55, 7.6, 22.82], [-6.33, 4.54, 22.97], [-8.35, 1.97, 22.7], [-6.56, 9.48, 23.22], [-8.35, 7.07, 22.65], [-0.24, 0.1, 24.36], [-9.45, 7.63, 24.01], [-0.04, 5.19, 24.32], [-9.45, 2.46, 24.1], [-9.52, 9.46, 24.31], [-11.16, 7.02, 24.17], [-9.59, 4.31, 24.52], [-0.03, 2.05, 24.18], [-10.15, 8.27, 43.58], [-8.29, 9.47, 43.81], [-8.29, 2.02, 43.81], [-8.29, 0.68, 42.21], [-10.15, 1.91, 42.05], [-6.43, 9.55, 42.05], [-6.43, 8.27, 40.24], [-8.29, 9.51, 40.32], [-8.29, 1.97, 40.32], [-8.29, 0.68, 38.58], [-6.43, 1.92, 38.58], [-10.15, 9.55, 38.58], [-6.43, 8.27, 36.85], [-8.29, 9.51, 36.85], [-8.29, 1.97, 36.85], [-8.29, 0.68, 35.11], [-6.43, 1.92, 35.11], [-6.43, 9.55, 35.11], [-6.43, 8.27, 33.38], [-8.29, 9.51, 33.38], [-8.29, 1.97, 33.38], [-8.29, 0.68, 31.65], [-6.43, 1.92, 31.65], [-6.43, 9.55, 31.65], [-6.47, 8.27, 29.92], [-8.44, 9.45, 29.93], [-8.1, 1.91, 29.98], [-8.31, 0.66, 28.29], [-6.33, 2.12, 27.78], [-6.43, 9.98, 28.8], [-6.77, 8.03, 26.05], [-8.11, 9.45, 26.77], [-8.62, 2.12, 25.71], [-10.15, 3.21, 43.58], [-8.29, 4.41, 43.81], [-8.29, 7.07, 43.81], [-8.29, 5.74, 42.21], [-10.15, 6.97, 42.05], [-6.43, 4.5, 42.05], [-6.43, 3.21, 40.24], [-8.29, 4.46, 40.32], [-8.29, 7.03, 40.32], [-8.29, 5.74, 38.58], [-6.43, 6.98, 38.58], [-10.15, 4.5, 38.58], [-6.43, 3.21, 36.85], [-8.29, 4.45, 36.85], [-8.29, 7.03, 36.85], [-8.29, 5.74, 35.11], [-6.43, 6.98, 35.11], [-6.43, 4.5, 35.11], [-6.43, 3.21, 33.38], [-8.29, 4.45, 33.38], [-8.29, 7.03, 33.38], [-8.29, 5.74, 31.65], [-6.43, 6.98, 31.65], [-6.43, 4.5, 31.65], [-6.45, 3.19, 29.92], [-8.46, 4.4, 29.92], [-8.13, 6.97, 30.0], [-8.3, 5.7, 28.3], [-6.45, 7.15, 27.78], [-6.41, 4.86, 28.74], [-6.81, 3.06, 26.11], [-8.19, 4.39, 26.82], [-8.6, 7.22, 25.6], [-2.7, 8.27, 43.58], [-0.83, 9.47, 43.81], [-0.83, 2.02, 43.81], [-0.83, 0.68, 42.21], [-2.7, 1.91, 42.05], [-10.15, 9.55, 42.05], [-10.16, 8.27, 40.24], [-0.83, 9.51, 40.32], [-0.83, 1.97, 40.32], [-0.83, 0.68, 38.58], [-10.15, 1.92, 38.58], [-2.7, 9.55, 38.58], [-10.15, 8.27, 36.85], [-0.83, 9.51, 36.85], [-0.83, 1.97, 36.85], [-0.83, 0.68, 35.11], [-10.15, 1.92, 35.11], [-10.15, 9.55, 35.11], [-10.15, 8.27, 33.38], [-0.83, 9.51, 33.38], [-0.83, 1.97, 33.38], [-0.83, 0.68, 31.65], [-10.15, 1.92, 31.65], [-10.15, 9.55, 31.65], [-10.21, 8.29, 29.89], [-0.93, 9.38, 29.87], [-0.76, 1.83, 29.84], [-1.02, 0.72, 28.09], [-9.62, 2.32, 28.17], [-10.27, 9.87, 28.21], [-10.03, 8.56, 26.52], [-0.69, 9.73, 26.27], [-0.67, 2.35, 26.97], [-2.7, 3.21, 43.58], [-0.83, 4.41, 43.81], [-0.83, 7.07, 43.81], [-0.83, 5.74, 42.21], [-2.7, 6.97, 42.05], [-10.15, 4.5, 42.05], [-10.16, 3.21, 40.24], [-0.83, 4.46, 40.32], [-0.83, 7.03, 40.32], [-0.83, 5.74, 38.58], [-10.15, 6.98, 38.58], [-2.7, 4.5, 38.58], [-10.15, 3.21, 36.85], [-0.83, 4.45, 36.85], [-0.83, 7.03, 36.85], [-0.83, 5.74, 35.11], [-10.15, 6.98, 35.11], [-10.15, 4.5, 35.11], [-10.15, 3.21, 33.38], [-0.83, 4.45, 33.38], [-0.83, 7.03, 33.38], [-0.83, 5.74, 31.65], [-10.15, 6.98, 31.65], [-10.15, 4.5, 31.65], [-10.25, 3.25, 29.88], [-0.97, 4.32, 29.84], [-0.74, 6.86, 29.81], [-1.06, 5.76, 28.04], [-9.56, 7.38, 28.13], [-10.34, 4.84, 28.17], [-10.11, 3.52, 26.5], [-0.74, 4.7, 26.0], [-0.63, 7.37, 26.96], [-6.43, 8.27, 43.58], [-4.56, 9.47, 43.81], [-4.56, 2.02, 43.81], [-4.56, 0.68, 42.21], [-6.42, 1.91, 42.05], [-2.7, 9.55, 42.05], [-2.7, 8.27, 40.24], [-4.56, 9.51, 40.32], [-4.56, 1.97, 40.32], [-4.56, 0.68, 38.58], [-2.7, 1.92, 38.58], [-6.43, 9.55, 38.58], [-2.7, 8.27, 36.85], [-4.56, 9.51, 36.85], [-4.56, 1.97, 36.85], [-4.56, 0.68, 35.11], [-2.7, 1.92, 35.11], [-2.7, 9.55, 35.11], [-2.7, 8.27, 33.38], [-4.56, 9.51, 33.38], [-4.56, 1.97, 33.38], [-4.56, 0.68, 31.65], [-2.7, 1.92, 31.65], [-2.7, 9.55, 31.65], [-2.71, 8.24, 29.91], [-4.36, 9.49, 29.87], [-4.7, 1.94, 29.9], [-4.65, 0.61, 28.17], [-2.87, 2.01, 28.2], [-2.77, 9.63, 27.93], [-2.34, 8.34, 26.39], [-5.35, 9.53, 26.51], [-3.49, 1.72, 25.69], [-6.43, 3.21, 43.58], [-4.56, 4.41, 43.81], [-4.56, 7.07, 43.81], [-4.56, 5.74, 42.21], [-6.42, 6.97, 42.05], [-2.7, 4.5, 42.05], [-2.7, 3.21, 40.24], [-4.56, 4.46, 40.32], [-4.56, 7.03, 40.32], [-4.56, 5.74, 38.58], [-2.7, 6.98, 38.58], [-6.43, 4.5, 38.58], [-2.7, 3.21, 36.85], [-4.56, 4.45, 36.85], [-4.56, 7.03, 36.85], [-4.56, 5.74, 35.11], [-2.7, 6.98, 35.11], [-2.7, 4.5, 35.11], [-2.7, 3.21, 33.38], [-4.56, 4.45, 33.38], [-4.56, 7.03, 33.38], [-4.56, 5.74, 31.65], [-2.7, 6.98, 31.65], [-2.7, 4.5, 31.65], [-2.74, 3.17, 29.92], [-4.33, 4.47, 29.83], [-4.74, 6.98, 29.85], [-4.68, 5.69, 28.12], [-2.86, 7.06, 28.22], [-2.82, 4.58, 27.79], [-2.38, 3.27, 26.32], [-5.58, 4.74, 26.28], [-3.36, 6.84, 25.72]], "largest_force_eV_per_A": 0.074}, "notes_on_the_results": {"warnings": ["The joined cell has rearranged, moving an atom of O in HfO₂ by 1.4 Å, and another search could end elsewhere.", "The crystals have begun to react or mix, and the values include that. These atoms have lost at least half of their shortest bonds to their own crystal, and are bonded to the other: 2 O of HfO₂ (from Hf to Al)."]}, "run_times": ["structure search with the learned potential PET-MAD and D3 (390 atoms): 2,740 s on 16 vCPUs (AMD EPYC).", "r²SCAN+rVV10 potentials and edges of a bulk crystal in our DFT code, 2 runs (3 to 8 atoms): 4 to 7 s each on 16 vCPUs (AMD EPYC, Intel Xeon).", "HSE06 band edges of a bulk crystal in our DFT code, 2 runs (3 to 8 atoms): 8 s each on 16 vCPUs (AMD EPYC, Intel Xeon).", "r²SCAN+rVV10 relaxation of a slab in our DFT code, 3 runs (192 to 390 atoms): 107 to 2,307 s each on 16 vCPUs (Intel Xeon).", "r²SCAN+rVV10 single point of a slab in our DFT code, 3 runs (192 to 390 atoms): 45 to 757 s each on 16 vCPUs (Intel Xeon)."]}